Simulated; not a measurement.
{"formula": "GdP7", "space_group": "P2_1/c", "property": "magnetic ground state among collinear orders", "method": {"name": "r²SCAN", "program": "dft", "known_error": "On compounds whose moments are Gd's in our tests, it told rightly whether a magnet has a net moment or is an antiferromagnet in 74 of 88, and gave a net moment to 14 of the 68 antiferromagnets. Its competing phases and elements may have used any of our builds. Put on one zero, their energies agreed within 0.13 meV per atom in nine of ten, but about one magnetic run in fifty ended in another state."}, "notes": ["The moments are spins alone, and a site's is that within a sphere whose radius is about 0.4 of its atom's shortest bond."], "caution": "Some of these results are doubtful; see the notes after them.", "structure": {"cell": {"a": 6.832, "b": 11.576, "c": 10.103, "beta": 128.95}, "sites": [["Gd", "4e", 0.1114, 0.1521, 0.2162], ["P", "4e", 0.1647, 0.0128, 0.5056], ["P", "4e", 0.2564, 0.5971, 0.6724], ["P", "4e", 0.284, 0.7201, 0.2502], ["P", "4e", 0.3042, 0.6622, 0.0493], ["P", "4e", 0.3078, 0.0325, 0.909], ["P", "4e", 0.3079, 0.1906, 0.0279], ["P", "4e", 0.3613, 0.1151, 0.7379]], "relaxed_in": "r²SCAN", "starting_structure": "a guess, made by putting other elements into another crystal's structure, and relaxing or resizing it with learned potentials"}, "values": {"magnetic_order": "antiferromagnetic", "kind_of_order_is_decided_in_this_method": false, "net_moment_μB_per_formula_unit": 0.0, "site_moments_μB": {"Gd": [7.02, -7.02]}, "list_of_orders": [{"order": "spins opposed in all of the Gd–Gd pairs at 5.04 Å, none at 5.54 Å and all at 5.83 Å", "energy_meV_per_magnetic_atom": -1.4}, {"order": "the ground state's order (spins opposed in all of the Gd–Gd pairs at 5.04 Å, all at 5.54 Å and all at 5.83 Å)", "energy_meV_per_magnetic_atom": -1.3}, {"order": "spins opposed in none of the Gd–Gd pairs at 5.04 Å, all at 5.54 Å and all at 5.83 Å", "energy_meV_per_magnetic_atom": -1.3}, {"order": "spins opposed in none of the Gd–Gd pairs at 5.04 Å, none at 5.54 Å and all at 5.83 Å", "energy_meV_per_magnetic_atom": -1.2}, {"order": "parallel spins", "energy_meV_per_magnetic_atom": 0}]}, "ground_state": {"method": "r²SCAN", "program": "dft", "energy_above_hull_meV_per_atom": 33}, "notes_on_the_results": {"notes": ["By their coarse meshes of k-points, the list's energies can be several meV off.", "The magnetic order is undecided, since the lowest states are too close to rank with confidence. One of them has a net moment of 3.5 μB per formula unit, and the values are for another. Spins are opposed in all of the Gd–Gd pairs at 5.04 Å and in all at 5.54 Å. The spins form alternating (001) layers, 3.9 Å apart.", "This is the lowest state found from 13 collinear starts. The list's distances and energies, per Gd, are from rougher runs with fewer k-points, on the structure relaxed from parallel spins. With the full k-points, and relaxed only where that promised a gain, this state lies 1.3 meV per Gd below parallel spins. Relaxing this order promised next to no gain, so its structure is the one to which the parallel start relaxed. The order that is lowest in the list has no final run to set against this one, so the pattern of the opposed spins is in doubt. In the rougher runs, an opposed order at −1.1 meV per Gd has a gap in r²SCAN that is 0.07 eV wider than parallel spins'. The list leaves out further states, from −1.1 up.", "At its size, the gap in r²SCAN is typically 20 to 40% too narrow, by our tests, and can be under half the real one."]}}